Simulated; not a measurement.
{"title": "Diffusion of Ga through TaSi₂, as an interstitial", "series": ["Ga in silicides, between the sites", "Guests in TaSi₂, between the sites"], "method": "Plane-wave PAW DFT in our DFT code, in a neutral periodic cell of the ideal crystal, of fixed size, at 0 K, with no zero-point energy or spin–orbit coupling. The learned potential PET-OMat-S 1.0 proposed starting structures, and gives none of the values. r²SCAN relaxed them with quicker settings: a 2×2×2 k-mesh, a smearing of 0.2 eV, coarser grids, larger cores for a host's late metals, and plane waves that fade out around 390 eV. r²SCAN's energies are single points at those structures, on a 5×5×5 mesh (interpolated from a coarser one) with that cutoff at 390 eV and a search for lower electronic and magnetic states, and are extrapolated from a smearing of 0.1 eV to none. PBEsol, RPBE and optB86b-vdW gave single points on the coarse mesh, with spin only where r²SCAN has moments and with those structures stretched to each one's own lattice, and take r²SCAN's correction for the mesh. Tantalum has 13 valence electrons.", "search": "The potential found 17 forms and tried 74 paths between them. r²SCAN then made 24 relaxations, screened the saddles that could matter by single points, and made 19 climbing-image elastic bands, from bent starts. No saddle's vibrations were calculated. The search lets the guest push out a host atom that stays near, but adds no other defect to the ideal crystal. This is diffusion through the perfect lattice, while in a real film grain boundaries are often much faster.", "definitions": "The migration barrier is the highest saddle of the lowest path found on which the guest can travel without end, over the defect's lowest form. The highest saddle over the guest's own element is the solution energy plus the barrier. The guest comes from orthorhombic (α) Ga. A relaxation volume is by how much the defect would swell the crystal at a fixed shape (which the bulk modulus also assumes), and directions are on the conventional cell's three axes.", "known_errors": "Interstitials' barriers in compounds haven't been checked against measurements. In tests, a final mesh 1.6 times as dense moved 9 barriers by 0.01 eV on average (0.4% of their size, and 0.03 eV at most), and 21 vacancies' formation energies by 0.03 eV on average (1.4% of their size, and 0.13 eV at most). Cells of twice the size moved 14 barriers by 0.09 eV on average (3.0% of their size, and 0.39 eV at most), and 12 vacancies' formation energies by 0.07 eV on average (2.3% of their size, and 0.29 eV at most). VASP in our DFT code's place moved 7 barriers by 0.01 eV on average (0.3% of their size, and 0.02 eV at most), and 4 vacancies' formation energies by 0.01 eV on average (0.3% of their size, and 0.02 eV at most). The search can miss a lower path or form. Of 53 routes that a test searched again, twice as hard and with other potentials, 4 ended with a saddle or a resting form over 0.1 eV lower, and 2 with one that much higher, by up to 23% of the barrier. ", "host": {"name": "TaSi₂", "structure": "CrSi₂ type", "space_group": "P6_222 (180)", "r²SCAN lattice constants, Å": [4.777, 4.777, 6.556], "r²SCAN bulk modulus, GPa": 196, "supercell": "162 sites, at least 13.11 Å from their images", "formation energy, eV per atom": {"r²SCAN": -0.46, "PBEsol": -0.58, "RPBE": -0.44, "optB86b-vdW": -0.45}, "r²SCAN mean Bader charges, e": {"Ta": 0.94, "Si": -0.47}, "r²SCAN chemical potentials, in eV from the pure elements'": {"Ta-rich": {"Ta": 0.0, "Si": -0.69}, "Si-rich": {"Ta": -1.38, "Si": 0.0}}}, "values": {"migration barrier, eV": {"r²SCAN": 0.69, "PBEsol": 0.57, "RPBE": 0.61, "optB86b-vdW": 0.62}, "solution energy, eV": {"r²SCAN": 4.37, "PBEsol": 4.39, "RPBE": 4.35, "optB86b-vdW": 4.27}, "highest saddle over the guest's own element, eV": {"r²SCAN": 5.06, "PBEsol": 4.96, "RPBE": 4.96, "optB86b-vdW": 4.89}, "directions": "That barrier is for travel along [0 0 1] or any equivalent.", "migration barrier in all three dimensions, eV": {"r²SCAN": 0.72, "PBEsol": 0.57, "RPBE": 0.66, "optB86b-vdW": 0.66}, "with the guest never resting on a host atom's site": {"lowest such form over the lowest of all, eV": {"r²SCAN": 0.15, "PBEsol": 0.13, "RPBE": 0.22, "optB86b-vdW": 0.17}, "migration barrier from that form, eV": {"r²SCAN": 1.61, "PBEsol": 1.52, "RPBE": 1.4, "optB86b-vdW": 1.48}}, "agreement": "r²SCAN, PBEsol, RPBE and optB86b-vdW put the migration barrier from 0.57 to 0.69 eV, a spread of 17% of r²SCAN's value."}, "rates": {"about": "Each is log₁₀ of a rate in s⁻¹, as ν exp(−E/kT) with that functional's energy. ν is 3.7 THz, the frequency in a sine-shaped well of the limiting hop's r²SCAN height, length and mass. That leaves out the entropy and the number of equivalent hops, which can add two or more decades, and an error of 0.1 eV is 0.75 decades at 400 °C.", "one interstitial's passages over the highest saddle": {"100 °C": {"r²SCAN": 3.3, "PBEsol": 4.8, "RPBE": 4.3, "optB86b-vdW": 4.2}, "400 °C": {"r²SCAN": 7.4, "PBEsol": 8.3, "RPBE": 8.0, "optB86b-vdW": 7.9}, "800 °C": {"r²SCAN": 9.3, "PBEsol": 9.9, "RPBE": 9.7, "optB86b-vdW": 9.7}}}, "the lowest form, in r²SCAN": {"form": "The guest is on a site of Si, 0.49 Å from its centre. An atom of Si (2.2 Å from the guest) lies off the sites, 2.21 Å from an atom of Si.", "guest's nearest atoms' distances, Å": {"Si": [2.24, 2.48, 2.56, 2.81, 2.88], "Ta": [2.52, 2.57, 2.73, 2.83]}, "guest's moment, μB": 0.0, "relaxation volume, Å³": 20.3, "atoms around the guest (x y z from it, Å)": "Si 1.60 0.77 1.37; Si 0.44 1.40 -1.99; Ta 0.38 -1.43 -2.03; Si -2.15 1.36 0.27; Ta -2.12 -1.43 0.24; Ta -0.85 0.74 2.48; Si 0.29 -2.78 0.23; Ta 0.35 2.80 0.24; Si -2.11 0.03 -1.96; Ta 2.79 -1.37 0.22; Si -0.83 -2.12 2.43; Si 2.66 -0.02 -2.01; Si 1.82 -1.00 2.70; Si 3.20 1.29 -0.06"}, "the highest saddle, in r²SCAN": {"on a hop in which": "the guest moves 1.45 Å and an atom of Si moves 1.25 Å", "guest's nearest atoms' distances, Å": {"Si": [2.25, 2.26, 2.32, 2.49], "Ta": [2.52, 2.58, 2.73]}, "guest's moment, μB": 0.0, "relaxation volume, Å³": 19.6, "atoms around the guest (x y z from it, Å)": "Si 1.75 -0.26 -1.39; Si -0.72 1.19 1.78; Si -1.86 -1.17 -0.75; Si -0.43 -1.87 1.59; Ta -1.76 1.68 -0.68; Ta 2.00 -0.47 1.55; Ta 0.72 -2.54 -0.68; Si 0.78 3.01 -0.65; Si -1.61 0.24 -2.84; Ta -2.86 -0.42 1.56; Si 0.52 -1.21 -3.05; Ta 0.75 1.61 -2.86; Si 1.93 2.36 1.52"}, "path": {"about": "Energies here are r²SCAN's with the quicker settings, over form A, which is the lowest with the final ones. These hops can be repeated without end, and each round advances the guest by 2.19 Å along [0 0 1] on average.", "forms": {"A": {"energy, eV": 0.0, "form": "The guest is on a site of Si, 0.49 Å from its centre. An atom of Si (2.2 Å from the guest) lies off the sites, 2.21 Å from an atom of Si."}, "B": {"energy, eV": 0.45, "form": "The guest is on a site of Si, 0.1 Å from its centre. An atom of Si (3.8 Å from the guest) lies off the sites, 2.21 Å from an atom of Si."}, "C": {"energy, eV": 0.08, "form": "The guest is on a site of Si, 0.1 Å from its centre. An atom of Si (3.6 Å from the guest) lies off the sites, 2.22 Å from an atom of Si."}, "D": {"energy, eV": 0.43, "form": "The guest is on a site of Si, 0.44 Å from its centre. An atom of Si (2.2 Å from the guest) lies off the sites, 2.2 Å from an atom of Si."}, "E": {"energy, eV": 0.17, "form": "The guest lies off the sites, 1.7 Å from the nearest."}}, "hops": [{"from": "A", "to": "B", "in which": "an atom of Si moves 1.36 Å and an atom of Si moves 1.23 Å", "top, eV": 0.55}, {"from": "B", "to": "C", "in which": "an atom of Si moves 1.38 Å and an atom of Si moves 1.24 Å", "top, eV": 0.61}, {"from": "C", "to": "D", "in which": "an atom of Si moves 1.4 Å and an atom of Si moves 1.28 Å", "top, eV": 0.64}, {"from": "D", "to": "E", "in which": "the guest moves 1.45 Å and an atom of Si moves 1.25 Å", "top, eV": 0.71}, {"from": "E", "to": "D", "in which": "the guest moves 1.45 Å and an atom of Si moves 1.25 Å", "top, eV": 0.71}, {"from": "D", "to": "C", "in which": "an atom of Si moves 1.4 Å and an atom of Si moves 1.28 Å", "top, eV": 0.64}, {"from": "C", "to": "B", "in which": "an atom of Si moves 1.38 Å and an atom of Si moves 1.24 Å", "top, eV": 0.61}, {"from": "B", "to": "B", "in which": "an atom of Si moves 1.54 Å and an atom of Si moves 1.54 Å", "top, eV": 0.56}, {"from": "B", "to": "A", "in which": "an atom of Si moves 1.36 Å and an atom of Si moves 1.23 Å", "top, eV": 0.55}]}, "run_times": ["r²SCAN relaxation of the perfect supercell, in our DFT code (162 atoms): 145 s on 16 vCPUs (AMD EPYC).", "r²SCAN single points at the full cutoff, on the fine mesh with a search for lower electronic states, and on the coarse mesh, in our DFT code, 9 runs (162 to 163 atoms): 393 to 1,020 s each on 32 vCPUs (AMD EPYC, Intel Xeon).", "single points in PBEsol, RPBE, optB86b-vdW, in our DFT code, 2 runs (162 to 163 atoms): 196 to 1,996 s each on 8 vCPUs (AMD EPYC, AMD EPYC 9755).", "relaxations of a reference crystal or molecule in each functional, in our DFT code, 8 runs (1 to 9 atoms): 5 to 217 s each on 8 vCPUs (AMD EPYC, Intel Xeon).", "a search for forms and paths with the learned potential PET-OMat-S 1.0, which only proposes structures (163 atoms): 2,100 s on 8 vCPUs (AMD EPYC).", "a stretch of the search for the lowest path, which is many r²SCAN relaxations and elastic bands, in our DFT code, 7 runs (163 atoms): 582 to 3,522 s each on 16 vCPUs (AMD EPYC, Intel Xeon)."]}